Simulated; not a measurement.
{"formula": "TiMo6", "space_group": "R-3m", "property": "plasma frequency and Fermi velocity", "method": {"name": "r²SCAN", "program": "The DFT code and BoltzTraP2 26.3.1", "known_error": "In our tests on 28 metals, its plasma frequencies missed the measured ones by 13% in the median and were mostly too high, most of all in the magnets Fe and FeSn, at 1.7 and 2.6 times the measured."}, "notes": ["BoltzTraP2 interpolated the bands from 1513 irreducible k-points. The sums over the Fermi surface are at 300 K, without spin–orbit coupling. The plasma frequency is Drude's, unscreened. All electrons are taken to have one mean free path λ, which isn't calculated. Correlations that make electrons heavier are left out."], "structure": {"cell": {"a": 4.447, "c": 19.139}, "sites": [["Ti", "3a", 0, 0, 0], ["Mo", "6c", 0, 0, 0.1445], ["Mo", "6c", 0, 0, 0.2844], ["Mo", "6c", 0, 0, 0.4269]], "relaxed_in": "r²SCAN", "starting_structure": "a guess, made by putting other elements into another crystal's structure, and relaxing or resizing it with learned potentials"}, "values": {"plasma_frequency_eV": 6.03, "rms_fermi_velocity_1e5_m_per_s": 6.85, "resistivity_times_mean_free_path_1e-16_ohm_m2": 9.85, "lowest_plasma_frequency_eV": 5.49, "highest_plasma_frequency_eV": 6.28, "resistivity_times_mean_free_path_along_best_axis_1e-16_ohm_m2": 9.47, "resistivity_times_mean_free_path_along_worst_axis_1e-16_ohm_m2": 10.7}, "ground_state": {"method": "r²SCAN", "program": "dft", "energy_above_hull_meV_per_atom": 2, "magnetic_order": "none"}, "notes_on_the_results": {"notes": ["The plasma frequency is 6.28 eV in the ab plane and 5.49 along c, with a root mean square of 6.03. On their own k-mesh, these sums have 0.46 states per eV and atom at the Fermi level.", "The resistivity times λ is 9.47 × 10⁻¹⁶ Ω m² in the ab plane and 10.7 along c, with a harmonic mean of 9.85."]}, "run_times": {"this_property": ["r²SCAN single point with band energies, 2 runs (7 atoms, 392 k-points): 12 s (bands at 98 k-points) and 15 s (bands at 213 k-points) on 4 vCPUs (AMD EPYC).", "r²SCAN single point with band energies, 5 runs (7 atoms, 392 k-points): from 8 s (bands at 320 k-points) to 18 s (bands at 1,513 k-points) on 16 vCPUs (AMD EPYC), summing to 52 s.", "BoltzTraP2, band interpolation and Boltzmann transport, 4 runs (7 atoms): from 12 s (5 bands, 98 irreducible k-points) to 26 s (6 bands, 1,513 irreducible k-points) on 4 vCPUs (AMD EPYC), summing to 72 s.", "Together these used 20 vCPU-minutes."]}}